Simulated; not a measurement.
{"reaction": "Ga(OH)F2 + H2O → Ga(OH)2F + HF", "what": "Protolysis in the gas: the OH of H2O takes the place of F on Ga, and that leaves with its H.", "about": "One reaction of two uncharged molecules in the gas. The first is a precursor for atomic layer or chemical vapour deposition, a fragment of one or the product of its earlier exchanges, and the other a co-reactant, etchant, by-product or radical that it may meet. Such reactions run where doses overlap, and are only analogues of those on a surface. The reaction was listed by rule, so the same pair may react faster in another way, and its molecules may never have been made. Each is taken as a monomer, though some, such as BH3 and many of Al's, dimerise. Formulas show which atoms are joined, and no multiple bonds.", "method": {"program": "PySCF 2.15.1, in Gaussian basis sets with density fitting. Elements beyond Kr have scalar-relativistic core potentials, and lighter ones no relativity.", "search": "The learned potential OrbMol-v2 searched each molecule's shapes, conformers and spins. It sought the path from random guesses with the bonds half made, and by drawing the free molecules together, and followed each saddle down on both sides. Isomers of one complex are taken to interconvert freely.", "structures": "The lowest few forms of each molecule and the lowest path's saddles were relaxed in ωB97X-D3(BJ), in def2-TZVP with def2-SVP on C and H. So were that path's intermediates, and the reactants' complex and the deepest one where the potential binds them by over 34 kJ/mol, in one whole spin. That functional also gave the harmonic vibrations (by finite differences), the dipoles, the Mayer bond orders and the Hirshfeld charges, whose free atoms are spherical, spin-restricted Hartree–Fock ones.", "energies": "Single points on those structures in def2-TZVPD, with no counterpoise correction. ωB97M-V is the main method, and each molecule has the spin that is lowest in it. Open shells are unrestricted, and so is a singlet saddle, pair's complex or molecule with a partly filled d shell, where ωB97X-D3(BJ) finds that lower. Those states were tested for stability only in that functional, from which the others start. The d⁰ molecules of Cr, Ru and Os were tested too, unless a doubt says otherwise, but are taken as open shells only where all four functionals prefer that by 8 kJ/mol or more, since exact exchange favours it. Other singlet molecules are restricted and untested. r²SCAN has no exact exchange, and usually puts barriers too low. Spin–orbit coupling is left out, but for the levels of free O, OH and halogen atoms, which are from separate first-order PBE0 runs in our DFT code.", "CCSD(T)": "On restricted Hartree–Fock orbitals with a frozen core, in def2-TZVPP, plus MP2's change on going to def2-QZVPP. It isn't extrapolated to a complete basis. Transition metals' outer s and p shells, and the d shells of Ga to Br and In to I, are correlated in these valence bases with no counterpoise correction, which overbinds their saddles and complexes (by up to 26 kJ/mol, or 39%, in a few tests in MP2).", "thermal_terms": "Ideal gases at 1 bar, of rigid rotors with unscaled harmonic vibrations, each in one conformer. The entropy of modes under about 100 cm⁻¹ is damped by Grimme's formula. All the methods share these terms.", "rates": "Transition-state theory from the free reactants over each saddle, with Eckart's tunnelling. That is in series with their meeting, as hard spheres 5 Å across, and with the products' parting, by detailed balance with such a meeting (or for a single product, with its falling apart at kT/h). They're forward rates, in the limit of high pressure, with any complex in a steady state. An error of 10 kJ/mol changes one eightfold at 300 °C. The shared entropies' error can be tenfold too, and isn't in the spread."}, "known_errors": ["Against measurements on small molecules, ωB97M-V missed three of our five marks. Its reaction enthalpies are off by 7 kJ/mol on average (8%) in 27 cases with no transition metal, which passed, and by 20 (24%) in 14 with one, which missed. Its 16 rates of abstraction are off threefold on average, which passed. Its 12 other rates are off twentyfold, and their changes between like cases by 106%, which missed. The worst are its only two of transition metals: Ti(NMe2)4 with NH3 is ten million times too slow, for no known reason, and Fe(CO)4 with H2, which changes spin, 20,000 times too fast. Its 20 activation energies are off by 7 kJ/mol (42%), which missed. In that order CCSD(T), which lacks that Ti case, is off by 6%, 16%, elevenfold, eightfold and 21%. Four more cases have no calculated rate. Nearly all the rates are of silanes and germanes, and none is of Mo, W, Ru, Rh or Ir, nor of an exchange between centres, a silylation, an addition to an oxo or a transfer of O.", "In 47 random cases with a rate, most of them small, a separate search from other random starts gave one over ten times higher in 1 (2%), by 300,000 times, and over ten times lower in 2.", "DFT refines only the potential's lowest saddle for a stage, unless that fails. "], "molecules": {"Ga(OH)F2": {"spin": "singlet", "reacting_bonds": ["Ga–F 1.73 Å, order 1.04"], "charges_e": ["Ga +0.78"], "dipole_D": 2.05, "symmetry_number": 1}, "H2O": {"spin": "singlet", "reacting_bonds": ["H–O 0.96 Å, order 1.00"], "dipole_D": 2.05, "symmetry_number": 2}, "Ga(OH)2F": {"spin": "singlet", "reacting_bonds": ["Ga–O 1.76 Å, order 1.20"], "charges_e": ["Ga +0.73"], "dipole_D": 0.75, "symmetry_number": 2}, "HF": {"spin": "singlet", "reacting_bonds": ["H–F 0.93 Å, order 0.97"], "dipole_D": 1.9, "symmetry_number": 1}}, "reaction_enthalpy_at_298_K_kJ_mol": {"ωB97M-V": 20.0, "PW6B95-D3(BJ)": 20.5, "PBE0-D3(BJ)": 18.9, "r²SCAN-D4": 21.3, "CCSD(T)": 16.3, "range": "5.0 kJ/mol, 26% of their mean size", "signs": "agree"}, "of_which_zero_point_kJ_mol": -1.2, "reaction_entropy_at_298_K_J_mol_K": -14.5, "ωB97M-V_reaction_free_energy_at_1_bar_kJ_mol": {"100 °C": 25.4, "200 °C": 26.6, "300 °C": 27.7, "400 °C": 28.7}, "paths": [{"whole_spin": "singlet", "tries": 80, "path": "The lowest found. A lower one may exist.", "stages": [{"no_barrier": "On the potential the free products can fall together into the reactants' complex with no barrier. ωB97X-D3(BJ) single points at 19 places on that approach, from +0 to -127 kJ/mol over those molecules in their lowest spins, show none over 4 kJ/mol, though one between two of them wouldn't show, and that functional and basis tend to bind more than ωB97M-V does."}], "lowest_complexes_found": [{"what": "the reactants' complex", "enthalpy_over_the_free_reactants_at_298_K_kJ_mol": {"ωB97M-V": -91.1, "PW6B95-D3(BJ)": -86.0, "PBE0-D3(BJ)": -88.2, "r²SCAN-D4": -94.6, "range": "8.6 kJ/mol, 10% of their mean size", "signs": "agree"}, "entropy_at_298_K_J_mol_K": -131.8, "parting": ["Ga–F 1.77 Å, order 0.95", "H–O 0.97 Å, order 0.95"], "forming": ["Ga–O 2.06 Å, order 0.44", "H–F 2.53 Å, order 0.00"], "charge_on_the_first_reactants_atoms_e": -0.27}]}], "rates": {"no_saddle": "The methods enter only by the reaction's free energy, so their agreement says nothing of the rate's error.", "°C": [100, 200, 300, 400], "log10_rate_constant_cm3_per_molecule_and_s": {"ωB97M-V": [-12.8, -12.2, -11.7, -11.4], "PW6B95-D3(BJ)": [-12.9, -12.2, -11.8, -11.4], "PBE0-D3(BJ)": [-12.7, -12.0, -11.6, -11.3], "r²SCAN-D4": [-13.0, -12.3, -11.8, -11.5], "CCSD(T)": [-12.3, -11.8, -11.4, -11.1], "range": [0.7, 0.5, 0.4, 0.4]}, "ωB97M-V_log10_chance_per_collision": [-3.6, -3.0, -2.5, -2.3], "ωB97M-V_limited_at_300_°C_by": "the products' parting, so this is only a ceiling, and the need to line up can make the real rate far lower"}, "run_times": ["search over shapes, conformers and spins, with the learned potential OrbMol-v2, 4 runs (2 to 6 atoms): 12 to 25 s each on 4 vCPUs (AMD EPYC, Intel Xeon).", "ωB97X-D3(BJ) relaxations and vibrations, and single points in four functionals, in PySCF, 3 runs (2 to 5 atoms): 10 to 112 s each on 4 vCPUs (AMD EPYC).", "ωB97X-D3(BJ) relaxations and vibrations, and single points in four functionals, in PySCF (6 atoms): 130 s on 8 vCPUs (Intel Xeon).", "search for a reaction's path, with the learned potential OrbMol-v2 (8 atoms): 90 s on 16 vCPUs (Intel Xeon).", "ωB97X-D3(BJ) single points along a path, in PySCF (8 atoms): 103 s on 8 vCPUs (AMD EPYC).", "ωB97X-D3(BJ) relaxation of a complex, its vibrations, and single points in four functionals, in PySCF (8 atoms): 227 s on 8 vCPUs (AMD EPYC).", "CCSD(T) in a triple-zeta basis, and MP2 in that and a quadruple-zeta one, in PySCF, 2 runs (5 to 6 atoms): 67 to 110 s each on 8 vCPUs (AMD EPYC, Intel Xeon).", "CCSD(T) in a triple-zeta basis, and MP2 in that and a quadruple-zeta one, in PySCF, 2 runs (2 to 3 atoms): 4 to 5 s each on 4 vCPUs (AMD EPYC)."]}